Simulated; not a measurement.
{"formula": "Li3Tl3PdO8", "space_group": "R-3m", "property": "orbital make-up of the electronic states", "method": {"name": "r²SCAN, with Löwdin's projections of the states", "program": "our DFT code", "known_error": "In our tests on 61 crystals, our DFT code and VASP agreed within 0.05 eV on a centre and 1 point on a share nine times in ten, but another choice of orbitals often changes a share by 10 to 60% of itself, and typically moves a centre by 0.1 eV, or by 0.3 for an early metal's d and 0.7 for a metal's p."}, "notes": ["Our DFT code projects the states on free atoms' orbitals, made orthogonal by Löwdin's method, and our own script averages over energy, so counts and shares are approximate.", "A shell's centre is the mean energy of the middle 80% of its filled states, over all its element's atoms, and its marks are the means around their 10% and 90% points. Its count includes its share of the bonds, so a formally empty shell has one too.", "What a shell has below the lowest energy that is counted, as in the 2s bands of N, O and F, is left out, so its count can be short.", "Energies are from the valence-band top, and states are counted down to −12 eV, or −17 for Tl 6s. A shell may have gaps between its marks, so its centre is a mean and needn't be a level. Weight in a distant band can pull a mark far out, and the centre too.", "The shares of the highest filled and the lowest empty state are means over any states that are degenerate with them. Those within 0.3 eV can differ, since a flatter band nearby can outweigh that state.", "The rest of the states lies in shells that aren't named, such as most elements' outer s, or in no orbital, as between the atoms. At the lowest empty state it is so large that the named shells are a poor description. Most metals' empty p shells aren't projected on, so their neighbours' counts and shares take in part of that weight.", "These states are calculated without spin–orbit coupling, which would split Tl 6p.", "The remaining notes are on the crystal's structure and ground state.", "In our tests on compounds of Rh, Ir, Pd, Pt or Au with oxygen or a halogen, the gap in r²SCAN was typically 30 to 50% narrower than HSE06's, which may itself be too wide."], "structure": {"cell": {"a": 6.542, "c": 14.771}, "sites": [["Li", "9d", 0.5, 0, 0.5], ["Tl", "9e", 0.5, 0, 0], ["Pd", "3a", 0, 0, 0], ["O", "6c", 0, 0, 0.2496], ["O", "18h", 0.1459, 0.8541, 0.0769]], "relaxed_in": "r²SCAN", "starting_structure": "a guess, made by putting other elements into a known structure and scaling its cell"}, "values": {"filled_shells": {"Tl 6s": {"electrons_per_atom": 0.8, "centre_eV": -5.34, "lower_mark_eV": -6.2, "upper_mark_eV": -2.8}, "Tl 6p": {"electrons_per_atom": 0.7, "centre_eV": -3.28, "lower_mark_eV": -5.9, "upper_mark_eV": -1.3}, "Pd 4d": {"electrons_per_atom": 7.9, "centre_eV": -3.54, "lower_mark_eV": -5.6, "upper_mark_eV": -0.6}, "O 2p": {"electrons_per_atom": 5.0, "centre_eV": -2.35, "lower_mark_eV": -5.4, "upper_mark_eV": -0.6}}, "shares_within_0.3_eV_of_the_valence_band_top_percent": {"O 2p": 76, "Pd 4d": 18, "Tl 6s": 1, "Tl 6p": 1, "the rest": 5}, "shares_within_0.3_eV_of_the_conduction_band_bottom_percent": {"O 2p": 38, "Tl 6s": 22, "Pd 4d": 4, "Tl 6p": 1, "the rest": 36}, "shares_of_the_highest_filled_state_percent": {"O 2p": 80, "Pd 4d": 11, "Tl 6s": 3, "the rest": 7}, "shares_of_the_lowest_empty_state_percent": {"O 2p": 34, "Tl 6s": 20, "Pd 4d": 5, "the rest": 40}}, "ground_state": {"method": "r²SCAN", "program": "our DFT code", "energy_above_hull_meV_per_atom": 50, "magnetic_order": "none"}, "run_times": {"this_property": ["Our DFT code, r²SCAN single point with density of states (15 atoms, 5×5×5 k-mesh, 11×11×11 k-mesh for the density of states): 7 s on 16 vCPUs (AMD EPYC)."]}}